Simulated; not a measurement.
{"formula": "LaIr2SnSb", "space_group": "P4/nmm", "property": "orbital make-up of the electronic states", "method": {"name": "r²SCAN, with Löwdin's projections of the states", "program": "our DFT code", "known_error": "In our tests on 61 crystals, our DFT code and VASP agreed within 0.05 eV on a centre and 1 point on a share nine times in ten, but another choice of orbitals often changes a share by 10 to 60% of itself, and typically moves a centre by 0.1 eV, or by 0.3 for an early metal's d and 0.7 for a metal's p."}, "notes": ["Our DFT code projects the states on free atoms' orbitals, made orthogonal by Löwdin's method, and our own script averages over energy, so counts and shares are approximate.", "A shell's centre is the mean energy of the middle 80% of its filled states, over all its element's atoms, and its marks are the means around their 10% and 90% points. Its count includes its share of the bonds, so a formally empty shell has one too.", "Energies are from the Fermi level, and states are counted down to −12 eV, or −17 for La 5d, Sn 5s, Sn 5p, Sb 5s and Sb 5p. A shell may have gaps between its marks, so its centre is a mean and needn't be a level. Weight in a distant band can pull a mark far out, and the centre too.", "Densities of states are of both spins, and are converged to about 5%, except beside narrow peaks and in dips. Those at the Fermi level are averaged over about 0.1 eV, so beside a steep edge they take in its tail.", "The rest of the states lies in shells that aren't named, such as most elements' outer s, or in no orbital, as between the atoms. Most metals' empty p shells aren't projected on, so their neighbours' counts and shares take in part of that weight.", "The d shell of La is wide enough to take in part of the neighbours' states, so its weight in the filled states and at the Fermi level can be too high.", "The f shell of La is empty in the free atom, so its count is mixed in from other states, and its weight in the filled states and at the Fermi level depends much on the projection.", "These states are calculated without spin–orbit coupling, which would split Ir 5d, Sb 5p and Sn 5p."], "structure": {"origin_choice": 2, "cell": {"a": 4.434, "c": 11.035}, "sites": [["La", "2c", 0.25, 0.25, 0.2518], ["Ir", "2a", 0.75, 0.25, 0], ["Ir", "2c", 0.25, 0.25, 0.6351], ["Sn", "2b", 0.75, 0.25, 0.5], ["Sb", "2c", 0.25, 0.25, 0.8668]], "relaxed_in": "r²SCAN", "starting_structure": "a guess, made by putting other elements into another crystal's structure, and relaxing or resizing it with learned potentials"}, "values": {"filled_shells": {"La 5d": {"electrons_per_atom": 2.2, "centre_eV": -2.64, "lower_mark_eV": -7.6, "upper_mark_eV": -0.4}, "La 4f": {"electrons_per_atom": 0.2, "centre_eV": -1.91, "lower_mark_eV": -4.9, "upper_mark_eV": -0.3}, "Ir 5d": {"electrons_per_atom": 8.2, "centre_eV": -2.89, "lower_mark_eV": -5.1, "upper_mark_eV": -1.3}, "Sn 5s": {"electrons_per_atom": 1.3, "centre_eV": -8.13, "lower_mark_eV": -10.3, "upper_mark_eV": -3.4}, "Sn 5p": {"electrons_per_atom": 2.6, "centre_eV": -3.6, "lower_mark_eV": -7.5, "upper_mark_eV": -0.6}, "Sb 5s": {"electrons_per_atom": 1.5, "centre_eV": -10.72, "lower_mark_eV": -11.5, "upper_mark_eV": -6.0}, "Sb 5p": {"electrons_per_atom": 3.3, "centre_eV": -4.54, "lower_mark_eV": -6.2, "upper_mark_eV": -1.4}}, "states_at_the_fermi_level_per_eV_per_atom": 0.49, "mean_states_per_eV_per_atom_in_ranges_from_the_fermi_level": {"−1.5 to 0 eV": 0.55, "−0.3 to 0 eV": 0.42, "0 to 0.3 eV": 0.69, "0 to 1.5 eV": 0.44}, "shares_at_the_fermi_level_percent": {"Ir 5d": 42, "La 5d": 24, "Sb 5p": 12, "Sn 5p": 10, "La 4f": 3, "Sb 5s": 1, "Sn 5s": 1, "the rest": 7}, "states_at_the_fermi_level_per_eV_per_atom_of_its_element": {"La 5d": 0.59, "La 4f": 0.085, "Ir 5d": 0.51, "Sn 5s": 0.026, "Sn 5p": 0.25, "Sb 5s": 0.028, "Sb 5p": 0.28}}, "ground_state": {"method": "r²SCAN", "program": "our DFT code", "energy_above_hull_meV_per_atom": 0, "magnetic_order": "none"}, "notes_on_the_results": {"notes": ["Within 1.5 eV of the Fermi level the density of states, per eV and atom and averaged over about 0.1 eV, is highest (0.85) at +0.30 eV. It stays above half of that from −0.13 to +0.58 eV. Within 1.5 eV of the Fermi level it is lowest (0.29) at +1.25 eV."]}, "run_times": {"this_property": ["Our DFT code, r²SCAN single point with density of states (10 atoms, 256 k-points, 1,350-point k-mesh for the density of states): 22 s on 16 vCPUs (AMD EPYC)."]}}